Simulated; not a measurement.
{"material": "Fm-3m TiN(100) on Pmc2₁ AlGaN₂(010) [wurtzite (10-10)]", "family": "metals on semiconductors and insulators", "design": {"substrate": "AlGaN2", "film": "TiN", "fit": 1}, "method": "One abrupt interface between two stoichiometric slabs in vacuum, at 0 K, with the film strained to the substrate. Indices are on the axes of each space group's standard setting. Each crystal was relaxed beforehand in r²SCAN+rVV10 in VASP. The learned potential PET-MAD ranked its faces and endings, and with D3 chose the arrangement, and but for magnetic metals and some other magnets set the film's thinning and inner displacements and each slab's far face, which DFT holds as they are. r²SCAN+rVV10 in our DFT code (PAW, 480 eV, dipole correction) relaxed up to 6 Å on each side of the interface, and the same atoms of each slab alone, for up to three pairs of endings. The values are those of the pair with the highest work of separation less the cost of its two cuts, which is the potential's less what the bare slabs gain in DFT. Band edges are those of the unstrained bulk crystals in HSE06, plus any spin–orbit shift from r²SCAN in VASP, lined up by the atoms' potentials in each slab's middle, and followed to the interface along any field there.", "check_against_measurements": {"summary": "The barriers were compared with published measurements on 249 pairs, whatever face was measured and with a pair's two barriers related by its measured gap, and were 0.45 eV off for electrons and 0.53 for holes (root mean square), with the largest misses on wide gaps. Their differences between two substrates under one metal beat predicting none, though for electrons only narrowly without the gaps of over 5 eV, but those between two metals on one substrate didn't: they were 0.44 eV off against 0.38, though 70% of those measured at 0.2 eV or more had the right sign. The works were compared with those of 62 pairs, mostly from liquid drops on ceramics or glass and then raised by 28% (the median by which the solid metals' calculated surface energies exceed their liquids' measured surface tensions), and were 0.76 J/m² too high on average, most of all on nitrides, SiC and diamond, and their differences were worse than predicting none (1.04 against 0.54 J/m²). The dipole is unchecked. Where two metals' barriers were calculated to differ by 0.65 eV or more, the measured difference was typically a third of that, so a ranking of metals is the calculation's, and may not hold in real contacts. The 25 electron barriers that were calculated at 0.6 eV or less, with 1.5 eV or more for holes, were 0.5 eV too low on average. About a fifth of the library was added after this comparison: most of its magnets, ordered alloys and semimetals, every crystal of over 24 atoms, and those with Pr, Nd or a noble gas. Eleven electron barriers with those metals, seven of them Cr's, were then 0.77 eV off, or 0.43 without Cr on BN, which was 2.2 eV too low. Three more were stopped unfinished.", "properties": {"electron barrier": {"bar": "missed, with an error in a change of substrate of 0.63 eV, against a bar of 0.40 and 1.31 for predicting no change", "least_change_taken_as_resolved": "0.65 eV"}, "hole barrier": {"bar": "missed, with an error in a change of substrate of 0.80 eV, against a bar of 0.40 and 1.71 for predicting no change", "least_change_taken_as_resolved": "0.8 eV"}}, "failed": {"a barrier's change between two metals on one substrate": "an error of 0.44 eV, against a bar of 0.40 and 0.38 for predicting no change", "work of separation": "an error in a change of 1.04 J/m², against a bar of 0.45 and 0.54 for predicting no change"}}, "known_limit": "Against measurements of liquid metals on crystals with a gap, this method's works of separation did worse than predicting no change. They are those of ideal, clean faces, and can be many times the measured ones, above all on diamond, SiC and nitrides.", "warnings": ["Under this face, AlGaN₂'s ordered cell has planes with unlike shares of Ga and Al, where a random alloy's are alike. So its bare levels and the values belong to this ordering and ending, and needn't be the alloy's.", "AlGaN₂ is a small ordered cell, which stands for a crystal whose mixed atoms are usually disordered. Its gap and band edges may differ from a random one's by a few tenths of an eV.", "Nothing tests how far the two crystals would react in time, or whether this interface could be grown. Other faces, endings or oxygen contents can give very different values."], "substrate": {"formula": "AlGaN2", "space_group": "Pmc2_1", "lattice_lengths_A": [3.141, 5.435, 5.088], "face": "(010)", "cells_in_the_ending": 1, "outer_planes_before_relaxing": "GaN, AlN at 0.9 Å, AlN at 2.7 Å", "on_the_relaxed_bare_face": "each element's outermost atom lies at a depth of 0.0 Å for N, 0.2 Å for Ga and 0.8 Å for Al", "hse06_gap_eV": 4.39, "r2scan_rvv10_gap_without_spin_orbit_coupling_eV": 3.55, "spin_orbit_coupling_included": true, "bare_ionisation_energy_eV": 6.84, "bare_electron_affinity_eV": 2.45}, "film": {"formula": "TiN", "space_group": "Fm-3m", "lattice_lengths_A": [4.233, 4.233, 4.233], "face": "(100)", "cells_in_the_ending": 1, "outer_planes_before_relaxing": "TiN, TiN at 2.1 Å", "on_the_relaxed_bare_face": "each element's outermost atom lies at a depth of 0.0 Å for N and 0.1 Å for Ti", "note": "The lattice lengths are the unstrained crystal's, and the bare levels the strained film's.", "bare_work_function_eV": 2.94}, "fit": "5 cells of TiN(100) on 3 of AlGaN₂(010), with [011] along [100], in 47.9 Å² and 156 atoms; the film is strained by +5.0% and +2.0% in the plane and −1.2% along its normal", "values": {"electron_barrier_eV": 1.82, "hole_barrier_eV": 2.57, "work_of_separation_J_per_m2": 1.49, "shortest_distance_across_A": 2.14, "interface_dipole_eV": -1.33}, "standard_errors": {}, "definitions": {"electron_barrier_eV": "The substrate's conduction edge less the Fermi level.", "hole_barrier_eV": "The Fermi level less the substrate's valence edge.", "work_of_separation_J_per_m2": "The energy to part the interface into two relaxed slabs, with the film still strained.", "shortest_distance_across_A": "The shortest distance between an atom of the substrate and one of the film.", "interface_dipole_eV": "How far joining raises the film's levels against the substrate's, from where a common vacuum level puts them."}, "search": ["the learned potential PET-MAD, with D3's dispersion, relaxed 32 placings, and has a work of separation of 1.58 J/m² for this one", "AlGaN₂ ends, before relaxing and in one cell of its face, in GaN, AlN at 0.9 Å, AlN at 2.7 Å", "TiN ends, before relaxing and in one cell of its face, in TiN, TiN at 2.1 Å", "AlGaN₂'s indices are on its ordered cell's axes, and its (010) is the (10-10) face of its parent wurtzite"], "other_endings": [], "bonding": "shortest distance across 2.14 Å (Ti–N, the film's atom first); contacts within 1.17 times their covalent radii and 0.7 Å of both atoms' shortest: Ti–N 6.3 per nm² at 2.14–2.25 Å, Ti–Ga 6.3 per nm² at 2.56–2.80 Å", "structure": {"cell_A": [[3.141, 0.0, 0.0], [0.0, 15.263, 0.0], [0.0, 0.0, 46.08]], "symbols": "Ga N Al N N Al N Ga Ga N Al N N Al N Ga Ga N Al N N Al N Ga Ga N Al N N Al N Ga Ga N Al N N Al N Ga Ga N Al N N Al N Ga Ga N Al N N Al N Ga Ga N Al N N Al N Ga Ga N Al N N Al N Ga Ga N Al N N Al N Ga Ga N Al N N Al N Ga Ga N Al N N Al N Ga Ti N Ti N Ti N Ti N Ti N Ti N Ti N Ti N Ti N Ti N Ti N Ti N Ti N Ti N Ti N Ti N Ti N Ti N Ti N Ti N Ti N Ti N Ti N Ti N Ti N Ti N Ti N Ti N Ti N Ti N", "substrate_atoms": 96, "positions_from_the_learned_potential_A": [[3.14, 0.17, 6.98], [0.0, 1.96, 6.77], [1.57, 2.53, 7.53], [1.57, 4.42, 7.64], [1.57, 1.89, 9.37], [1.57, 0.01, 9.46], [3.14, 4.5, 10.28], [3.14, 2.53, 10.3], [0.0, 0.0, 12.14], [0.0, 1.96, 12.17], [1.57, 2.54, 13.04], [1.57, 4.43, 13.08], [1.57, 1.89, 14.81], [1.57, 0.0, 14.85], [0.0, 4.51, 15.72], [0.0, 2.55, 15.75], [0.0, 0.0, 17.58], [0.0, 1.96, 17.61], [1.57, 2.54, 18.48], [1.57, 4.43, 18.52], [1.57, 1.89, 20.24], [1.57, 0.0, 20.28], [0.0, 4.51, 21.15], [0.0, 2.55, 21.18], [0.0, 15.24, 23.02], [0.0, 1.93, 23.03], [1.57, 2.55, 23.82], [1.57, 4.43, 23.92], [1.57, 1.95, 25.64], [1.57, 0.06, 25.78], [3.14, 4.67, 26.57], [0.0, 2.76, 26.37], [3.14, 5.26, 6.98], [0.0, 7.05, 6.77], [1.57, 7.62, 7.53], [1.57, 9.51, 7.64], [1.57, 6.98, 9.37], [1.57, 5.1, 9.46], [3.14, 9.59, 10.28], [3.14, 7.62, 10.3], [0.0, 5.09, 12.14], [0.0, 7.05, 12.17], [1.57, 7.63, 13.04], [1.57, 9.52, 13.08], [1.57, 6.98, 14.81], [1.57, 5.09, 14.85], [0.0, 9.6, 15.72], [0.0, 7.63, 15.75], [0.0, 5.09, 17.58], [0.0, 7.05, 17.61], [1.57, 7.63, 18.48], [1.57, 9.52, 18.52], [1.57, 6.98, 20.24], [1.57, 5.09, 20.28], [0.0, 9.6, 21.15], [0.0, 7.63, 21.18], [3.14, 5.1, 22.98], [0.0, 7.06, 23.03], [1.57, 7.67, 23.84], [1.57, 9.55, 23.99], [1.57, 6.97, 25.57], [1.57, 5.12, 25.66], [3.14, 9.42, 26.67], [0.0, 7.54, 26.45], [3.14, 10.35, 6.98], [0.0, 12.14, 6.77], [1.57, 12.71, 7.53], [1.57, 14.6, 7.64], [1.57, 12.07, 9.37], [1.57, 10.19, 9.46], [3.14, 14.67, 10.28], [3.14, 12.71, 10.3], [0.0, 10.18, 12.14], [0.0, 12.14, 12.17], [1.57, 12.72, 13.04], [1.57, 14.61, 13.08], [1.57, 12.06, 14.81], [1.57, 10.18, 14.85], [0.0, 14.68, 15.72], [0.0, 12.72, 15.75], [0.0, 10.18, 17.58], [0.0, 12.14, 17.61], [1.57, 12.72, 18.48], [1.57, 14.61, 18.52], [1.57, 12.06, 20.24], [1.57, 10.18, 20.28], [0.0, 14.68, 21.15], [0.0, 12.72, 21.18], [3.14, 10.18, 23.02], [0.0, 12.14, 23.06], [1.57, 12.71, 23.9], [1.57, 14.61, 24.01], [1.57, 12.01, 25.73], [1.57, 10.07, 25.83], [3.14, 14.73, 26.64], [0.0, 12.85, 26.45], [1.57, 4.09, 39.16], [0.01, 5.62, 39.31], [0.0, 5.62, 37.19], [1.57, 4.09, 37.21], [1.57, 4.09, 35.13], [0.0, 5.62, 35.11], [3.14, 5.64, 33.0], [1.57, 4.1, 33.05], [1.57, 4.15, 30.97], [3.14, 5.62, 30.85], [3.14, 5.43, 28.75], [1.57, 4.0, 28.95], [1.57, 1.04, 39.16], [0.01, 2.56, 39.31], [0.0, 2.56, 37.19], [1.57, 1.04, 37.21], [1.57, 1.04, 35.13], [0.0, 2.56, 35.11], [3.14, 2.57, 33.05], [1.57, 1.04, 33.06], [1.57, 0.95, 30.98], [3.14, 2.55, 31.01], [3.14, 2.51, 29.1], [1.57, 1.03, 28.89], [1.57, 13.25, 39.16], [0.01, 14.78, 39.31], [0.0, 14.77, 37.19], [1.57, 13.25, 37.21], [1.57, 13.25, 35.13], [0.0, 14.77, 35.11], [3.14, 14.77, 33.03], [1.57, 13.25, 33.05], [1.57, 13.32, 30.96], [3.14, 14.77, 30.93], [3.14, 14.79, 28.8], [1.57, 13.23, 28.85], [1.57, 10.19, 39.16], [0.01, 11.72, 39.31], [0.0, 11.72, 37.19], [1.57, 10.2, 37.21], [1.57, 10.2, 35.13], [0.0, 11.72, 35.11], [3.14, 11.71, 33.05], [1.57, 10.19, 33.06], [1.57, 10.13, 30.99], [0.0, 11.73, 31.0], [0.0, 11.73, 29.08], [1.57, 10.3, 28.95], [1.57, 7.14, 39.16], [0.01, 8.67, 39.31], [0.0, 8.67, 37.19], [1.57, 7.14, 37.21], [1.57, 7.14, 35.13], [0.0, 8.67, 35.11], [3.14, 8.65, 33.0], [1.57, 7.14, 32.99], [1.57, 7.14, 30.79], [3.14, 8.67, 30.89], [3.14, 8.86, 28.8], [1.57, 7.17, 28.63]], "relaxed_positions_A": [[3.14, 0.17, 6.98], [0.0, 1.96, 6.77], [1.57, 2.53, 7.53], [1.57, 4.42, 7.64], [1.57, 1.89, 9.37], [1.57, 0.01, 9.46], [3.14, 4.5, 10.28], [3.14, 2.53, 10.3], [0.0, 0.0, 12.14], [0.0, 1.96, 12.17], [1.57, 2.54, 13.04], [1.57, 4.43, 13.08], [1.57, 1.89, 14.81], [1.57, 0.0, 14.85], [0.0, 4.51, 15.72], [0.0, 2.55, 15.75], [0.0, 0.0, 17.58], [0.0, 1.96, 17.61], [1.57, 2.54, 18.48], [1.57, 4.43, 18.52], [1.57, 1.89, 20.24], [1.57, 0.0, 20.28], [0.0, 4.51, 21.15], [0.0, 2.55, 21.18], [0.0, 15.25, 23.04], [-0.0, 1.94, 23.01], [1.57, 2.54, 23.86], [1.57, 4.43, 23.92], [1.57, 1.96, 25.62], [1.57, 0.08, 25.8], [3.14, 4.7, 26.61], [-0.0, 2.69, 26.54], [3.14, 5.26, 6.98], [0.0, 7.05, 6.77], [1.57, 7.62, 7.53], [1.57, 9.51, 7.64], [1.57, 6.98, 9.37], [1.57, 5.1, 9.46], [3.14, 9.59, 10.28], [3.14, 7.62, 10.3], [0.0, 5.09, 12.14], [0.0, 7.05, 12.17], [1.57, 7.63, 13.04], [1.57, 9.52, 13.08], [1.57, 6.98, 14.81], [1.57, 5.09, 14.85], [0.0, 9.6, 15.72], [0.0, 7.63, 15.75], [0.0, 5.09, 17.58], [0.0, 7.05, 17.61], [1.57, 7.63, 18.48], [1.57, 9.52, 18.52], [1.57, 6.98, 20.24], [1.57, 5.09, 20.28], [0.0, 9.6, 21.15], [0.0, 7.63, 21.18], [3.14, 5.09, 23.0], [-0.0, 7.05, 23.01], [1.57, 7.66, 23.83], [1.57, 9.54, 23.99], [1.57, 6.94, 25.54], [1.57, 5.09, 25.7], [3.14, 9.38, 26.67], [-0.0, 7.51, 26.41], [3.14, 10.35, 6.98], [0.0, 12.14, 6.77], [1.57, 12.71, 7.53], [1.57, 14.6, 7.64], [1.57, 12.07, 9.37], [1.57, 10.19, 9.46], [3.14, 14.67, 10.28], [3.14, 12.71, 10.3], [0.0, 10.18, 12.14], [0.0, 12.14, 12.17], [1.57, 12.72, 13.04], [1.57, 14.61, 13.08], [1.57, 12.06, 14.81], [1.57, 10.18, 14.85], [0.0, 14.68, 15.72], [0.0, 12.72, 15.75], [0.0, 10.18, 17.58], [0.0, 12.14, 17.61], [1.57, 12.72, 18.48], [1.57, 14.61, 18.52], [1.57, 12.06, 20.24], [1.57, 10.18, 20.28], [0.0, 14.68, 21.15], [0.0, 12.72, 21.18], [3.14, 10.18, 23.04], [0.0, 12.14, 23.06], [1.57, 12.71, 23.93], [1.57, 14.6, 24.01], [1.57, 11.99, 25.74], [1.57, 10.06, 25.86], [3.14, 14.71, 26.64], [-0.0, 12.81, 26.52], [1.57, 4.0, 39.17], [0.01, 5.53, 39.32], [0.0, 5.53, 37.2], [1.57, 4.0, 37.22], [1.57, 4.0, 35.14], [0.0, 5.53, 35.12], [3.14, 5.52, 33.02], [1.57, 4.02, 33.07], [1.57, 4.05, 30.98], [3.14, 5.53, 30.87], [3.14, 5.34, 28.71], [1.57, 3.93, 28.95], [1.57, 0.95, 39.17], [0.01, 2.48, 39.32], [0.0, 2.48, 37.2], [1.57, 0.95, 37.22], [1.57, 0.95, 35.14], [0.0, 2.48, 35.12], [3.14, 2.5, 33.07], [1.57, 0.95, 33.08], [1.57, 0.86, 31.02], [3.14, 2.46, 31.02], [3.14, 2.39, 29.08], [1.57, 0.92, 28.93], [1.57, 13.16, 39.17], [0.01, 14.69, 39.32], [0.0, 14.69, 37.2], [1.57, 13.16, 37.22], [1.57, 13.16, 35.14], [0.0, 14.69, 35.12], [3.14, 14.69, 33.06], [1.57, 13.16, 33.07], [1.57, 13.23, 30.98], [3.14, 14.67, 30.95], [3.14, 14.71, 28.79], [1.57, 13.14, 28.9], [1.57, 10.11, 39.17], [0.01, 11.64, 39.32], [0.0, 11.63, 37.2], [1.57, 10.11, 37.22], [1.57, 10.11, 35.14], [0.0, 11.64, 35.12], [3.14, 11.61, 33.06], [1.57, 10.1, 33.07], [1.57, 10.04, 31.01], [-0.0, 11.66, 30.99], [0.0, 11.62, 29.06], [1.57, 10.19, 28.97], [1.57, 7.06, 39.17], [0.01, 8.58, 39.32], [0.0, 8.58, 37.2], [1.57, 7.06, 37.22], [1.57, 7.06, 35.14], [0.0, 8.58, 35.12], [3.14, 8.59, 33.02], [1.57, 7.05, 33.02], [1.57, 7.05, 30.82], [3.14, 8.57, 30.9], [3.14, 8.76, 28.82], [1.57, 7.07, 28.73]], "largest_force_eV_per_A": 0.078}, "run_times": ["structure search with the learned potential PET-MAD and D3 (156 atoms): 258 s on 16 vCPUs (AMD EPYC).", "r²SCAN+rVV10 potentials and edges of a bulk crystal in our DFT code (8 atoms): 5 s on 16 vCPUs (AMD EPYC).", "HSE06 band edges of a bulk crystal in our DFT code (8 atoms): 7 s on 16 vCPUs (AMD EPYC).", "r²SCAN+rVV10 relaxation of a slab in our DFT code, 3 runs (60 to 156 atoms): 82 to 789 s each on 16 vCPUs (AMD EPYC, Intel Xeon).", "r²SCAN+rVV10 single point of a slab in our DFT code, 3 runs (60 to 156 atoms): 34 to 249 s each on 16 vCPUs (AMD EPYC, Intel Xeon)."]}